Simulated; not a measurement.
{"series": "Pairs of La on a site of Hf with a defect on a site of O in polar orthorhombic HfO2, at the charge -1", "what_changes": "the partner", "about": "These values are gathered from the members' own records, and the series may have further members that aren't given here. A pair of members is compared in the methods that have both. The methods disagree on it if two put it in opposite orders, each by more than any stated margin, and it's otherwise too close to tell if one is within that margin. Signs are counted likewise. A percentage is null where the mean size is within the margin. Agreement between methods doesn't show that they're right.", "quantities": [{"quantity": "the relaxation volume with the Fermi level tied to the valence band's edge, in Å³", "methods_and_checks": ["Plane-wave PAW DFT, from supercells' stresses, with each method on its own lattice. Against measurements, and as a share of their mean size, HSE06 missed the volumes of 12 dopants in Si, Ge, GaAs and diamond by 20% on average, the pressure shifts of 16 levels in Si, Ge, GaAs and InP by 19%, and the traceless dipoles of 6 defects in Si and diamond by 26%, with every clear sign right. Most of those levels' shifts are largely the band's own. No other host was checked, and so no oxide or nitride."], "members": [{"member": "C on a site of O", "HSE06": 16.8, "DD-r²SCAN": 17.0, "r²SCAN": 17.1}, {"member": "a vacancy of O", "HSE06": 9.9, "DD-r²SCAN": 10.0, "r²SCAN": 9.9}], "agreement": {"margin": 0.7, "all methods": {"on_each_member's_sign": {"agree": 2, "disagree": 0}, "on_each_pair's_order": {"agree": 1, "disagree": 0}}, "DD-r²SCAN against HSE06": {"on_each_member's_sign": {"agree": 2, "disagree": 0}, "on_each_pair's_order": {"agree": 1, "disagree": 0}, "mean_difference": 0.15, "mean_absolute_difference_as_percent_of_the_mean_size": 1.1, "mean_absolute_difference_in_changes_between_members_as_percent_of_their_mean_size": 1.4}, "r²SCAN against HSE06": {"on_each_member's_sign": {"agree": 2, "disagree": 0}, "on_each_pair's_order": {"agree": 1, "disagree": 0}, "mean_difference": 0.15, "mean_absolute_difference_as_percent_of_the_mean_size": 1.1, "mean_absolute_difference_in_changes_between_members_as_percent_of_their_mean_size": 4.3}}}]}